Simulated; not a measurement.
{"material": "Fm-3m LaN(100) on Fm-3m Mg₂Si(111)", "family": "junctions of semiconductors and insulators", "design": {"substrate": "Mg2Si", "film": "LaN", "fit": 1}, "method": "One abrupt interface between two stoichiometric slabs in vacuum, at 0 K, with the film strained to the substrate. Indices are on the axes of each space group's standard setting. Each crystal was relaxed beforehand in r²SCAN+rVV10 in VASP. The learned potential PET-MAD ranked its faces and endings, and with D3 chose the arrangement, and but for magnetic metals and some other magnets set the film's thinning and inner displacements and each slab's far face, which DFT holds as they are. r²SCAN+rVV10 in our DFT code (PAW, 480 eV, dipole correction) relaxed up to 6 Å on each side of the interface, and the same atoms of each slab alone, for up to three pairs of endings. The values are those of the pair with the highest work of separation less the cost of its two cuts, which is the potential's less what the bare slabs gain in DFT. Band edges are those of the unstrained bulk crystals in HSE06, plus any spin–orbit shift from r²SCAN in VASP, lined up by the atoms' potentials in each slab's middle, and followed to the interface along any field there.", "check_against_measurements": {"summary": "The valence offsets were compared with published measurements on 103 pairs, whatever face was measured, and the conduction offsets on 40, many of them derived from measured gaps. They were 0.91 and 0.93 eV off (root mean square). Half of the valence offsets were within 0.38 eV, but 19 missed by over 1 eV, and the worst by 3.9 eV. Sorted afterwards, those with a face that is said to be made neutral by a partly filled plane, or with a warning of a field, did no better than predicting no change, and those with a gap of over 6 eV were about 1.2 eV off. The work and the dipole are unchecked. About a fifth of the library was added after this comparison: most of its magnets, ordered alloys and semimetals, every crystal of over 24 atoms, and those with Pr, Nd or a noble gas.", "properties": {"valence offset": {"bar": "missed, with a mean error in a change of 0.92 eV, against a bar of 0.35 and 1.76 for predicting no change", "least_change_taken_as_resolved": "0.95 eV"}, "conduction offset": {"bar": "missed, with a mean error in a change of 0.70 eV, against a bar of 0.35 and 1.42 for predicting no change", "least_change_taken_as_resolved": "0.95 eV"}}}, "known_limit": "Our DFT code often warns that a k-mesh, which is shifted off Γ, lacks the crystal's symmetry. For 107 bulk crystals with that warning, the HSE06 gaps were within 0.1 eV of VASP's. Its effect on the slabs is untested.", "warnings": ["Nothing tests how far the two crystals would react in time, or whether this interface could be grown. Other faces, endings or oxygen contents can give very different values."], "caution": "Some of these results are doubtful; see the notes after them.", "substrate": {"formula": "Mg2Si", "space_group": "Fm-3m", "lattice_lengths_A": [6.322, 6.322, 6.322], "face": "(111)", "cells_in_the_ending": 1, "outer_planes_before_relaxing": "Mg, Si at 0.9 Å, Mg at 1.8 Å", "on_the_relaxed_bare_face": "each element's outermost atom lies at a depth of 0.0 Å for Mg and 0.7 Å for Si", "hse06_gap_eV": 0.54, "r2scan_rvv10_gap_without_spin_orbit_coupling_eV": 0.4, "spin_orbit_coupling_included": false, "bare_ionisation_energy_eV": 3.44, "bare_electron_affinity_eV": 2.9}, "film": {"formula": "LaN", "space_group": "Fm-3m", "lattice_lengths_A": [5.29, 5.29, 5.29], "face": "(100)", "cells_in_the_ending": 1, "outer_planes_before_relaxing": "LaN, LaN at 2.6 Å", "on_the_relaxed_bare_face": "each element's outermost atom lies at a depth of 0.0 Å for La and 0.1 Å for N", "note": "The lattice lengths are the unstrained crystal's, and the bare levels the strained film's.", "hse06_gap_eV": 0.64, "r2scan_rvv10_gap_without_spin_orbit_coupling_eV": 0.13, "spin_orbit_coupling_included": true, "bare_ionisation_energy_eV": 3.5, "bare_electron_affinity_eV": 2.86}, "fit": "6 cells of LaN(100) on 5 of Mg₂Si(111), with [01-1] along [1-21], in 86.5 Å² and 213 atoms; the film is strained by +3.5% and −0.4% in the plane and −0.7% along its normal", "values": {"valence_offset_eV": -0.98, "conduction_offset_eV": -0.88, "work_of_separation_J_per_m2": 1.23, "shortest_distance_across_A": 2.08, "interface_dipole_eV": -0.92, "alignment": "a broken gap (type III), with the lower conduction edge in LaN and the higher valence edge in Mg₂Si"}, "standard_errors": {"valence_offset_eV": 0.2, "conduction_offset_eV": 0.2, "interface_dipole_eV": 0.2}, "definitions": {"valence_offset_eV": "The film's valence edge less the substrate's.", "conduction_offset_eV": "The film's conduction edge less the substrate's.", "work_of_separation_J_per_m2": "The energy to part the interface into two relaxed slabs, with the film still strained.", "shortest_distance_across_A": "The shortest distance between an atom of the substrate and one of the film.", "interface_dipole_eV": "How far joining raises the film's levels against the substrate's, from where a common vacuum level puts them.", "standard_errors": "Rough allowances for tied endings, a field in a slab, charge in r²SCAN's bands or a semimetal's gap on the k-mesh. They aren't statistical, and leave out the method's own error."}, "search": ["the learned potential PET-MAD, with D3's dispersion, relaxed 32 placings, and has a work of separation of 1.53 J/m² for this one", "Mg₂Si ends, before relaxing and in one cell of its face, in Mg, Si at 0.9 Å, Mg at 1.8 Å", "LaN ends, before relaxing and in one cell of its face, in LaN, LaN at 2.6 Å"], "other_endings": [], "bonding": "shortest distance across 2.08 Å (N–Mg, the film's atom first); contacts within 1.17 times their covalent radii and 0.7 Å of both atoms' shortest: N–Mg 5.8 per nm² at 2.08–2.23 Å, La–Si 6.9 per nm² at 3.28–3.49 Å", "structure": {"cell_A": [[0.0, 7.743, 0.0], [-11.175, -3.871, 0.0], [0.0, 0.0, 60.48]], "symbols": "Mg Si Mg Mg Si Mg Mg Si Mg Mg Si Mg Mg Si Mg Mg Si Mg Mg Si Mg Mg Si Mg Mg Si Mg Mg Si Mg Mg Si Mg Mg Si Mg Mg Si Mg Mg Si Mg Mg Si Mg Mg Si Mg Mg Si Mg Mg Si Mg Mg Si Mg Mg Si Mg Mg Si Mg Mg Si Mg Mg Si Mg Mg Si Mg Mg Si Mg Mg Si Mg Mg Si Mg Mg Si Mg Mg Si Mg Mg Si Mg Mg Si Mg Mg Si Mg Mg Si Mg Mg Si Mg Mg Si Mg La N La N La N La N La N La N La N La N La N La N La N La N La N La N La N La N La N La N La N La N La N La N La N La N La N La N La N La N La N La N La N La N La N La N La N La N La N La N La N La N La N La N La N La N La N La N La N La N La N La N La N La N La N La N", "substrate_atoms": 105, "positions_from_the_learned_potential_A": [[-8.94, 2.58, 7.01], [-8.94, 0.0, 7.69], [-6.7, 1.29, 8.68], [-8.94, 0.0, 10.46], [-6.7, 1.29, 11.39], [-8.94, 2.58, 12.29], [-6.71, 1.29, 14.12], [-8.94, 2.58, 15.03], [-8.94, 0.0, 15.94], [-8.94, 2.58, 17.77], [-8.94, 0.0, 18.68], [-6.71, 1.29, 19.59], [-8.94, 0.0, 21.42], [-6.71, 1.29, 22.33], [-8.94, 2.58, 23.24], [-6.71, 1.29, 25.07], [-8.93, 2.58, 25.9], [-8.95, -0.02, 26.86], [-8.98, 2.62, 28.51], [-9.12, -0.01, 29.54], [-7.82, 1.7, 30.84], [-4.47, 2.58, 7.01], [-4.47, 0.0, 7.69], [-2.23, 1.29, 8.68], [-4.47, 0.0, 10.46], [-2.23, 1.29, 11.39], [-4.47, 2.58, 12.29], [-2.24, 1.29, 14.12], [-4.47, 2.58, 15.03], [-4.47, 0.0, 15.94], [-4.47, 2.58, 17.77], [-4.47, 0.0, 18.68], [-2.24, 1.29, 19.59], [-4.47, 0.0, 21.42], [-2.24, 1.29, 22.33], [-4.47, 2.58, 23.24], [-2.24, 1.29, 25.07], [-4.48, 2.57, 25.98], [-4.44, 0.01, 27.0], [-4.53, 2.49, 28.92], [-4.35, -0.0, 29.77], [-1.68, 1.41, 30.65], [-6.71, -1.29, 7.01], [-6.71, 3.87, 7.69], [-4.47, 5.16, 8.68], [-6.7, 3.87, 10.46], [-4.47, 5.16, 11.39], [-6.71, -1.29, 12.29], [-4.47, 5.16, 14.12], [-6.71, -1.29, 15.03], [-6.71, 3.87, 15.94], [-6.71, -1.29, 17.77], [-6.71, 3.87, 18.68], [-4.47, 5.16, 19.59], [-6.71, 3.87, 21.42], [-4.47, 5.16, 22.33], [-6.71, -1.29, 23.24], [-4.47, 5.16, 25.07], [-6.69, -1.28, 25.99], [-6.66, 3.9, 26.94], [-6.68, -1.11, 28.8], [-6.73, 3.87, 29.62], [-4.51, 5.23, 30.62], [-11.18, -1.29, 7.01], [-11.18, -3.87, 7.69], [-8.94, -2.58, 8.68], [-11.17, -3.87, 10.46], [-8.94, -2.58, 11.39], [-0.0, 2.58, 12.29], [-8.94, -2.58, 14.12], [0.0, 2.58, 15.03], [0.0, 0.0, 15.94], [0.0, 2.58, 17.77], [0.0, 0.0, 18.68], [-8.94, -2.58, 19.59], [0.0, 0.0, 21.42], [-8.94, -2.58, 22.33], [0.0, 2.58, 23.24], [-8.94, -2.58, 25.07], [-0.02, 2.58, 25.92], [-0.01, -0.0, 26.86], [-0.02, 2.6, 28.61], [-11.03, 3.85, 29.55], [-8.7, -2.47, 30.62], [-2.23, 6.45, 7.01], [-2.23, 3.87, 7.69], [-11.17, 1.29, 8.68], [-2.23, 3.87, 10.46], [-11.17, 1.29, 11.39], [-2.24, 6.45, 12.29], [-0.0, 5.16, 14.12], [-2.24, 6.45, 15.03], [-2.24, 3.87, 15.94], [-2.24, 6.45, 17.77], [-2.24, 3.87, 18.68], [-0.0, 5.16, 19.59], [-2.24, 3.87, 21.42], [0.0, 5.16, 22.33], [-2.24, 6.45, 23.24], [0.0, 5.16, 25.07], [-2.24, 6.45, 25.95], [-2.3, 3.86, 26.93], [-2.24, 6.5, 28.7], [-2.3, 3.84, 29.6], [-0.39, 5.28, 30.65], [-10.13, -0.34, 53.47], [-0.85, 5.16, 53.37], [-0.82, 5.41, 50.96], [-10.15, -0.41, 51.02], [-10.14, -0.42, 48.39], [-0.82, 5.39, 48.39], [-0.82, 5.39, 45.77], [-10.14, -0.42, 45.77], [-10.14, -0.42, 43.14], [-0.82, 5.39, 43.14], [-0.82, 5.39, 40.51], [-10.14, -0.42, 40.51], [-10.14, -0.42, 37.89], [-0.82, 5.39, 37.89], [-0.81, 5.35, 35.34], [-10.13, -0.4, 35.26], [-10.03, -0.37, 32.81], [-0.69, 5.37, 32.76], [-10.13, 3.53, 53.47], [-0.85, 1.29, 53.37], [-0.82, 1.54, 50.96], [-10.15, 3.46, 51.02], [-10.14, 3.45, 48.39], [-0.82, 1.52, 48.39], [-0.82, 1.52, 45.77], [-10.14, 3.45, 45.77], [-10.14, 3.45, 43.14], [-0.82, 1.52, 43.14], [-0.82, 1.52, 40.51], [-10.14, 3.45, 40.51], [-10.14, 3.45, 37.89], [-0.82, 1.52, 37.89], [-0.83, 1.5, 35.32], [-10.17, 3.47, 35.28], [-10.2, 3.48, 32.83], [-1.21, 1.42, 32.75], [-2.68, 3.53, 53.47], [-4.58, 5.16, 53.37], [-4.54, 5.41, 50.96], [-2.7, 3.46, 51.02], [-2.69, 3.45, 48.39], [-4.55, 5.39, 48.39], [-4.55, 5.39, 45.77], [-2.69, 3.45, 45.77], [-2.69, 3.45, 43.14], [-4.55, 5.39, 43.14], [-4.55, 5.39, 40.51], [-2.69, 3.45, 40.51], [-2.69, 3.45, 37.89], [-4.55, 5.39, 37.89], [-4.55, 5.39, 35.38], [-2.65, 3.48, 35.31], [-2.74, 3.38, 32.85], [-4.55, 5.33, 32.77], [-2.68, -0.34, 53.47], [-4.58, 1.29, 53.37], [-4.54, 1.54, 50.96], [-2.7, -0.41, 51.02], [-2.69, -0.42, 48.39], [-4.55, 1.52, 48.39], [-4.55, 1.52, 45.77], [-2.69, -0.42, 45.77], [-2.69, -0.42, 43.14], [-4.55, 1.52, 43.14], [-4.55, 1.52, 40.51], [-2.69, -0.42, 40.51], [-2.69, -0.42, 37.89], [-4.55, 1.52, 37.89], [-4.52, 1.48, 35.39], [-2.69, -0.46, 35.27], [-2.69, -0.55, 32.82], [-4.75, 1.62, 33.03], [-6.4, 3.53, 53.47], [-8.3, -2.59, 53.37], [-8.27, -2.34, 50.96], [-6.42, 3.46, 51.02], [-6.41, 3.45, 48.39], [-8.27, -2.35, 48.39], [-8.27, -2.35, 45.77], [-6.41, 3.45, 45.77], [-6.41, 3.45, 43.14], [-8.27, -2.35, 43.14], [-8.27, -2.35, 40.51], [-6.41, 3.45, 40.51], [-6.41, 3.45, 37.89], [-8.27, -2.35, 37.89], [-8.27, -2.33, 35.32], [-6.46, 3.53, 35.35], [-6.34, 3.49, 32.88], [-8.59, -2.39, 32.75], [-6.4, -0.34, 53.47], [-8.3, 1.29, 53.37], [-8.27, 1.54, 50.96], [-6.42, -0.41, 51.02], [-6.41, -0.42, 48.39], [-8.27, 1.52, 48.39], [-8.27, 1.52, 45.77], [-6.41, -0.42, 45.77], [-6.41, -0.42, 43.14], [-8.27, 1.52, 43.14], [-8.27, 1.52, 40.51], [-6.41, -0.42, 40.51], [-6.41, -0.42, 37.89], [-8.27, 1.52, 37.89], [-8.24, 1.54, 35.34], [-6.39, -0.43, 35.25], [-6.23, -0.28, 32.77], [-8.17, 1.54, 32.84]], "relaxed_positions_A": [[-8.94, 2.58, 7.01], [-8.94, 0.0, 7.69], [-6.7, 1.29, 8.68], [-8.94, 0.0, 10.46], [-6.7, 1.29, 11.39], [-8.94, 2.58, 12.29], [-6.71, 1.29, 14.12], [-8.94, 2.58, 15.03], [-8.94, 0.0, 15.94], [-8.94, 2.58, 17.77], [-8.94, 0.0, 18.68], [-6.71, 1.29, 19.59], [-8.94, 0.0, 21.42], [-6.71, 1.29, 22.33], [-8.94, 2.58, 23.24], [-6.71, 1.29, 25.07], [-8.93, 2.58, 25.91], [-8.95, -0.01, 26.86], [-8.99, 2.63, 28.53], [-9.13, 0.0, 29.58], [-7.76, 1.68, 30.83], [-4.47, 2.58, 7.01], [-4.47, 0.0, 7.69], [-2.23, 1.29, 8.68], [-4.47, 0.0, 10.46], [-2.23, 1.29, 11.39], [-4.47, 2.58, 12.29], [-2.24, 1.29, 14.12], [-4.47, 2.58, 15.03], [-4.47, 0.0, 15.94], [-4.47, 2.58, 17.77], [-4.47, 0.0, 18.68], [-2.24, 1.29, 19.59], [-4.47, 0.0, 21.42], [-2.24, 1.29, 22.33], [-4.47, 2.58, 23.24], [-2.24, 1.29, 25.07], [-4.48, 2.57, 26.01], [-4.44, 0.01, 26.98], [-4.53, 2.49, 28.91], [-4.35, 0.01, 29.82], [-1.72, 1.41, 30.63], [-6.71, -1.29, 7.01], [-6.71, 3.87, 7.69], [-4.47, 5.16, 8.68], [-6.7, 3.87, 10.46], [-4.47, 5.16, 11.39], [-6.71, -1.29, 12.29], [-4.47, 5.16, 14.12], [-6.71, -1.29, 15.03], [-6.71, 3.87, 15.94], [-6.71, -1.29, 17.77], [-6.71, 3.87, 18.68], [-4.47, 5.16, 19.59], [-6.71, 3.87, 21.42], [-4.47, 5.16, 22.33], [-6.71, -1.29, 23.24], [-4.47, 5.16, 25.07], [-6.69, -1.27, 26.02], [-6.68, 3.9, 26.93], [-6.67, -1.11, 28.81], [-6.71, 3.87, 29.65], [-4.51, 5.23, 30.64], [-11.18, -1.29, 7.01], [-11.18, -3.87, 7.69], [-8.94, -2.58, 8.68], [-11.17, -3.87, 10.46], [-8.94, -2.58, 11.39], [0.0, 2.58, 12.29], [-8.94, -2.58, 14.12], [0.0, 2.58, 15.03], [0.0, 0.0, 15.94], [0.0, 2.58, 17.77], [0.0, 0.0, 18.68], [-8.94, -2.58, 19.59], [0.0, 0.0, 21.42], [-8.94, -2.58, 22.33], [0.0, 2.58, 23.24], [-8.94, -2.58, 25.07], [-0.02, 2.58, 25.94], [-0.01, 0.0, 26.86], [-0.01, 2.59, 28.63], [-11.03, 3.87, 29.61], [-8.69, -2.47, 30.64], [-2.23, 6.45, 7.01], [-2.23, 3.87, 7.69], [-11.17, 1.29, 8.68], [-2.23, 3.87, 10.46], [-11.17, 1.29, 11.39], [-2.24, 6.45, 12.29], [0.0, 5.16, 14.12], [-2.24, 6.45, 15.03], [-2.24, 3.87, 15.94], [-2.24, 6.45, 17.77], [-2.24, 3.87, 18.68], [0.0, 5.16, 19.59], [-2.24, 3.87, 21.42], [0.0, 5.16, 22.33], [-2.24, 6.45, 23.24], [0.0, 5.16, 25.07], [-2.24, 6.45, 25.97], [-2.29, 3.87, 26.92], [-2.24, 6.5, 28.71], [-2.31, 3.85, 29.63], [-0.37, 5.27, 30.64], [-10.11, -0.37, 53.57], [-0.83, 5.13, 53.47], [-0.8, 5.38, 51.06], [-10.13, -0.44, 51.12], [-10.12, -0.45, 48.49], [-0.81, 5.36, 48.49], [-0.81, 5.36, 45.87], [-10.12, -0.45, 45.87], [-10.12, -0.45, 43.24], [-0.81, 5.36, 43.24], [-0.81, 5.36, 40.61], [-10.12, -0.45, 40.61], [-10.12, -0.45, 37.99], [-0.81, 5.36, 37.99], [-0.78, 5.31, 35.37], [-10.1, -0.38, 35.28], [-10.04, -0.42, 32.79], [-0.66, 5.35, 32.8], [-10.11, 3.5, 53.57], [-0.83, 1.26, 53.47], [-0.8, 1.51, 51.06], [-10.13, 3.43, 51.12], [-10.12, 3.43, 48.49], [-0.81, 1.49, 48.49], [-0.81, 1.49, 45.87], [-10.12, 3.43, 45.87], [-10.12, 3.43, 43.24], [-0.81, 1.49, 43.24], [-0.81, 1.49, 40.61], [-10.12, 3.43, 40.61], [-10.12, 3.43, 37.99], [-0.81, 1.49, 37.99], [-0.8, 1.44, 35.32], [-10.2, 3.49, 35.3], [-10.13, 3.4, 32.82], [-1.24, 1.41, 32.81], [-2.66, 3.5, 53.57], [-4.56, 5.13, 53.47], [-4.53, 5.38, 51.06], [-2.68, 3.43, 51.12], [-2.67, 3.43, 48.49], [-4.53, 5.36, 48.49], [-4.53, 5.36, 45.87], [-2.67, 3.43, 45.87], [-2.67, 3.43, 43.24], [-4.53, 5.36, 43.24], [-4.53, 5.36, 40.61], [-2.67, 3.43, 40.61], [-2.67, 3.43, 37.99], [-4.53, 5.36, 37.99], [-4.52, 5.36, 35.4], [-2.64, 3.49, 35.35], [-2.75, 3.34, 32.84], [-4.54, 5.31, 32.83], [-2.66, -0.37, 53.57], [-4.56, 1.26, 53.47], [-4.53, 1.51, 51.06], [-2.68, -0.44, 51.12], [-2.67, -0.45, 48.49], [-4.53, 1.49, 48.49], [-4.53, 1.49, 45.87], [-2.67, -0.45, 45.87], [-2.67, -0.45, 43.24], [-4.53, 1.49, 43.24], [-4.53, 1.49, 40.61], [-2.67, -0.45, 40.61], [-2.67, -0.45, 37.99], [-4.53, 1.49, 37.99], [-4.47, 1.44, 35.42], [-2.69, -0.48, 35.29], [-2.63, -0.62, 32.78], [-4.81, 1.65, 33.12], [-6.39, 3.5, 53.57], [-8.28, -2.61, 53.47], [-8.25, -2.36, 51.06], [-6.4, 3.43, 51.12], [-6.4, 3.43, 48.49], [-8.26, -2.38, 48.49], [-8.26, -2.38, 45.87], [-6.4, 3.43, 45.87], [-6.4, 3.43, 43.24], [-8.26, -2.38, 43.24], [-8.26, -2.38, 40.61], [-6.4, 3.43, 40.61], [-6.4, 3.43, 37.99], [-8.26, -2.38, 37.99], [-8.25, -2.37, 35.35], [-6.5, 3.56, 35.41], [-6.35, 3.5, 32.9], [-8.58, -2.41, 32.8], [-6.39, -0.37, 53.57], [-8.28, 1.26, 53.47], [-8.25, 1.51, 51.06], [-6.4, -0.44, 51.12], [-6.4, -0.45, 48.49], [-8.26, 1.49, 48.49], [-8.26, 1.49, 45.87], [-6.4, -0.45, 45.87], [-6.4, -0.45, 43.24], [-8.26, 1.49, 43.24], [-8.26, 1.49, 40.61], [-6.4, -0.45, 40.61], [-6.4, -0.45, 37.99], [-8.26, 1.49, 37.99], [-8.2, 1.49, 35.37], [-6.37, -0.43, 35.28], [-6.2, -0.28, 32.77], [-8.16, 1.54, 32.86]], "largest_force_eV_per_A": 0.026}, "notes_on_the_results": {"warnings": ["In r²SCAN's narrower gaps the two crystals' bands overlap, so charge that passes between them may make the offsets too small."]}, "run_times": ["structure search with the learned potential PET-MAD and D3 (213 atoms): 502 s on 16 vCPUs (AMD EPYC).", "r²SCAN+rVV10 potentials and edges of a bulk crystal in our DFT code, 2 runs (2 to 3 atoms): 3 to 5 s each on 16 vCPUs (AMD EPYC).", "HSE06 band edges of a bulk crystal in our DFT code, 2 runs (2 to 3 atoms): 4 to 7 s each on 16 vCPUs (AMD EPYC).", "r²SCAN+rVV10 relaxation of a slab in our DFT code, 3 runs (105 to 213 atoms): 128 to 840 s each on 16 vCPUs (Intel Xeon).", "r²SCAN+rVV10 single point of a slab in our DFT code, 3 runs (105 to 213 atoms): 96 to 477 s each on 16 vCPUs (Intel Xeon)."]}